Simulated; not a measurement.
{"title": "Ordered monolayers of R–PO(OH)₂ (R = phenyl) on bare TiN(100)", "method": "Plane-wave PAW DFT in VASP 6.6.1, at 0 K with no vibrations. rev-vdW-DF2 relaxed the structures, and r²SCAN+rVV10, optB88-vdW and BEEF-vdW are single points on those. The three vdW-DFs use VASP's recommended PAW datasets at 500 eV, and r²SCAN+rVV10 harder ones at 600 eV. The single points have real-space projectors, a dipole correction and on a metal a finer mesh of k-points than the relaxations. Smearing is Gaussian, of 0.15 eV on a metal and otherwise 0.03, and energies are extrapolated to none. At each density, rigid molecules with extended chains were packed from random starts, the learned potential PET-MAD-S with D3 relaxed and varied the best of those, and DFT relaxed the lowest few. The free molecule is the lowest of up to four conformers, with its chain extended. A second search on the potential began from the lowest arrangements of the heads and their protons that it had found with ethyl tails. Further searches started with a ring lying flat on the face, and at each density also with an upright molecule beside it. That one was free to leave the face.", "known_errors": "This kind of calculation missed our marks against measured monolayers, each of which was compared at its measured density, or else at the one with the lowest energy per molecule. For 33 layers the change of work function was off by 0.5 to 0.6 eV (69 to 87%, by the functional), mostly too negative, which is about as poor as guessing one value. Only 8 of those were measured from a clean face, and there rev-vdW-DF2 was off by 0.4 eV (56%). The tilts of 22 were off by 23° (109%), mostly too large. The thicknesses of 13 were off by 18%, and the densities of 18 by 19%, both mostly too small. The energies are unchecked. A second, harder search of 55 random layers found a packing over 0.1 eV lower for 3 of them, by up to 0.3 eV (16%). It moved their changes of work function, which depend strongly on the packing, by about 0.14 eV (12%) on average, and by up to 1.6 eV. Finer k-points moved 16 layers' energies by at most 0.02 eV (0.3% on average). The layer is a perfect crystal with at most three molecules in its cell, on a flat face. So small a cell can space the heads unevenly, which overstates a layer's crowding. A real layer has disordered chains, domains and pinholes, and may rebuild the face, as thiolates do on Cu, Ag and Au by binding adatoms. The search started from the stated form of the head, with acidic protons free to move, so another form may be lower. No barrier to forming the layer, or to its falling apart, was calculated. The energies leave out the entropy that a gas loses on binding, and any solvent, so they don't by themselves say which density forms. ", "face": {"name": "bare TiN(100)", "made": "The slab was cut from the bulk crystal, with 4 atomic layers. The lowest 2 are held at the bulk's places. It keeps the lattice constants of r²SCAN+rVV10, and was relaxed again in each layer's own cell."}, "molecule": {"formula": "C₆H₇O₃P", "smiles": "OP(=O)(O)c1ccccc1", "R": "phenyl"}, "equation": "R–PO(OH)₂ → RPO₃H* + ½ H₂", "notation": "* marks what is on the face, and a negative energy is downhill from the clean face and the gas. A tilt is from the face's normal, and the thickness runs from the clean face's highest atom to each molecule's highest, both other than H, and is averaged over the cell's molecules. The change of work function is that of the vacuum level over the face, against that under the slab.", "layers": [{"molecules_per_nm²": 4.48, "area_per_molecule_Å²": 22.3, "molecules_in_the_cell": 2, "k_points": "4×10", "energy_of_the_equation_per_molecule_eV": {"rev-vdW-DF2": -3.25, "r²SCAN+rVV10": -3.63, "optB88-vdW": -3.6, "BEEF-vdW": -2.63}, "energy_per_area_in_rev-vdW-DF2_eV_per_nm²": -14.6, "change_of_work_function_eV": {"rev-vdW-DF2": 0.07, "r²SCAN+rVV10": 0.21, "optB88-vdW": 0.12, "BEEF-vdW": 0.21}, "work_function_of_the_clean_slab_eV": {"rev-vdW-DF2": 3.19, "r²SCAN+rVV10": 2.79, "optB88-vdW": 3.18, "BEEF-vdW": 3.14}, "tilt_of_each_tail_degrees": [25, 38], "thickness_Å": 6.8, "each_molecule's_bonds_to_the_face_Å": ["O–Ti 2.06, O–Ti 2.08", "O–Ti 2.03, O–Ti 2.11"], "packings_relaxed_with_the_potential": 236, "DFT's_other_packings_above_it_eV_per_molecule": [0.12, 0.12]}, {"molecules_per_nm²": 3.74, "area_per_molecule_Å²": 26.8, "molecules_in_the_cell": 1, "k_points": "7×10", "energy_of_the_equation_per_molecule_eV": {"rev-vdW-DF2": -3.38, "r²SCAN+rVV10": -3.73, "optB88-vdW": -3.71, "BEEF-vdW": -2.92}, "energy_per_area_in_rev-vdW-DF2_eV_per_nm²": -12.6, "change_of_work_function_eV": {"rev-vdW-DF2": 0.17, "r²SCAN+rVV10": 0.3, "optB88-vdW": 0.2, "BEEF-vdW": 0.3}, "work_function_of_the_clean_slab_eV": {"rev-vdW-DF2": 3.2, "r²SCAN+rVV10": 2.79, "optB88-vdW": 3.2, "BEEF-vdW": 3.15}, "tilt_of_each_tail_degrees": [36], "thickness_Å": 6.6, "each_molecule's_bonds_to_the_face_Å": ["O–Ti 2.05, O–Ti 2.10"], "packings_relaxed_with_the_potential": 192, "DFT's_other_packings_above_it_eV_per_molecule": [0.0]}, {"molecules_per_nm²": 3.2, "area_per_molecule_Å²": 31.2, "molecules_in_the_cell": 2, "k_points": "5×6", "energy_of_the_equation_per_molecule_eV": {"rev-vdW-DF2": -3.25, "r²SCAN+rVV10": -3.62, "optB88-vdW": -3.58, "BEEF-vdW": -2.91}, "energy_per_area_in_rev-vdW-DF2_eV_per_nm²": -10.4, "change_of_work_function_eV": {"rev-vdW-DF2": -0.26, "r²SCAN+rVV10": -0.15, "optB88-vdW": -0.23, "BEEF-vdW": -0.14}, "work_function_of_the_clean_slab_eV": {"rev-vdW-DF2": 3.19, "r²SCAN+rVV10": 2.79, "optB88-vdW": 3.19, "BEEF-vdW": 3.15}, "tilt_of_each_tail_degrees": [53, 25], "thickness_Å": 6.3, "each_molecule's_bonds_to_the_face_Å": ["O–Ti 2.04, O–Ti 2.06", "O–Ti 2.07, O–Ti 2.19"], "packings_relaxed_with_the_potential": 240, "DFT's_other_packings_above_it_eV_per_molecule": [0.03, 0.07]}], "between_the_densities": {"molecules_per_nm²_with_the_lowest_energy_per_molecule": {"rev-vdW-DF2": 3.74, "r²SCAN+rVV10": 3.74, "optB88-vdW": 3.74, "BEEF-vdW": 3.74}, "one_density_is_within_0.05_eV_of_the_lowest_in_every_method": true, "energy_of_each_added_molecule_eV": {"from 3.20 to 3.74 per nm²": {"rev-vdW-DF2": -4.1, "r²SCAN+rVV10": -4.4, "optB88-vdW": -4.5, "BEEF-vdW": -3.0}, "from 3.74 to 4.48 per nm²": {"rev-vdW-DF2": -2.7, "r²SCAN+rVV10": -3.1, "optB88-vdW": -3.1, "BEEF-vdW": -1.2}}, "note": "An added molecule's energy is a small difference between two layers, which magnifies their errors several times."}, "structure_of_one_layer": {"molecules_per_nm²": 4.48, "cell_Å": [[-0.0, 10.77, 0.0], [-4.142, -0.828, 0.0], [0.0, 0.0, 36.0]], "atoms_Å": ["Ti -0.41 2.07 1.00 held", "N -2.49 1.66 1.00 held", "Ti -2.49 1.66 3.11 held", "N -0.41 2.07 3.11 held", "Ti -0.42 2.08 5.22", "N -2.49 1.66 5.23", "Ti -2.49 1.66 7.22", "N -2.87 3.71 7.29", "Ti -2.90 3.73 1.00 held", "N -0.83 4.14 1.00 held", "Ti -0.83 4.14 3.11 held", "N -2.90 3.73 3.11 held", "Ti -2.90 3.75 5.22", "N -0.82 4.15 5.26", "Ti -0.81 4.12 7.38", "N -1.25 6.22 7.35", "Ti -3.73 7.87 1.00 held", "N -1.66 8.28 1.00 held", "Ti -1.66 8.28 3.11 held", "N -3.73 7.87 3.11 held", "Ti -3.73 7.86 5.24", "N -1.66 8.28 5.28", "Ti -1.67 8.30 7.42", "N -2.10 -0.40 7.29", "Ti -2.07 -0.41 1.00 held", "N 0.00 0.00 1.00 held", "Ti 0.00 0.00 3.11 held", "N -2.07 -0.41 3.11 held", "Ti -2.07 -0.44 5.22", "N -0.01 -0.00 5.24", "Ti -0.02 0.01 7.33", "N -0.42 2.07 7.33", "Ti -1.24 6.21 1.00 held", "N -3.31 5.80 1.00 held", "Ti -3.31 5.80 3.11 held", "N -1.24 6.21 3.11 held", "Ti -1.24 6.22 5.25", "N -3.32 5.80 5.27", "Ti -3.31 5.79 7.38", "N -3.73 7.86 7.33", "O -1.66 -2.15 9.46", "P -1.26 -0.88 10.20", "O -2.44 0.13 10.47", "O -0.20 -0.09 9.39", "C -0.63 -1.24 11.84", "C 0.48 -2.08 11.97", "C 0.97 -2.41 13.23", "C 0.35 -1.89 14.37", "C -0.75 -1.04 14.25", "C -1.25 -0.72 12.98", "H 0.81 0.60 10.07", "H 0.98 -2.45 11.08", "H 1.84 -3.06 13.32", "H 0.74 -2.14 15.37", "H -1.24 -0.63 15.14", "H -2.13 -0.09 12.88", "O -0.54 4.19 9.39", "P -0.08 5.35 10.27", "O -1.30 6.11 10.89", "O 0.80 6.36 9.48", "C 0.81 4.74 11.70", "C 1.86 3.83 11.52", "C 2.57 3.37 12.63", "C 2.23 3.78 13.91", "C 1.17 4.68 14.09", "C 0.46 5.16 12.99", "H 2.01 6.82 10.30", "H 2.13 3.49 10.53", "H 3.42 2.69 12.48", "H 2.79 3.42 14.77", "H 0.89 5.00 15.10", "H -0.37 5.85 13.13"]}, "run_times": ["rev-vdW-DF2 relaxation of a molecule in VASP, with the learned potential PET-MAD-S choosing the steps, 2 runs (17 atoms): 363 to 450 s each on 32 vCPUs (AMD EPYC, Intel Xeon).", "single points of a molecule in VASP, in rev-vdW-DF2, optB88-vdW, BEEF-vdW (17 atoms): 207 s on 32 vCPUs (Intel Xeon).", "single points of a molecule in VASP, in r²SCAN+rVV10 (17 atoms): 248 s on 32 vCPUs (AMD EPYC).", "rev-vdW-DF2 relaxation of a molecule in VASP, with the learned potential PET-MAD-S choosing the steps (2 atoms): 160 s on 8 vCPUs (AMD EPYC).", "single points of a molecule in VASP, in rev-vdW-DF2, optB88-vdW, BEEF-vdW (2 atoms): 206 s on 8 vCPUs (AMD EPYC).", "single points of a molecule in VASP, in r²SCAN+rVV10 (2 atoms): 183 s on 8 vCPUs (AMD EPYC).", "search over packings with the learned potential PET-MAD-S and D3, 17 runs (64 to 88 atoms): 311 to 597 s each on 32 vCPUs (AMD EPYC, Intel Xeon).", "rev-vdW-DF2 relaxation in VASP, with the learned potential PET-MAD-S choosing the steps, 8 runs (56 to 88 atoms): 838 to 4,150 s each on 32 vCPUs (AMD EPYC, Intel Xeon).", "rev-vdW-DF2 relaxation in VASP, with the learned potential PET-MAD-S choosing the steps, 7 runs (24 to 40 atoms): 1,183 to 2,972 s each on 16 vCPUs (AMD EPYC, Intel Xeon).", "single points in VASP, in rev-vdW-DF2, optB88-vdW, BEEF-vdW, 4 runs (56 to 88 atoms): 2,128 to 4,800 s each on 32 vCPUs (AMD EPYC).", "single points in VASP, in rev-vdW-DF2, optB88-vdW, BEEF-vdW, 4 runs (24 to 40 atoms): 1,811 to 4,457 s each on 16 vCPUs (AMD EPYC).", "single points in VASP, in r²SCAN+rVV10, 6 runs (24 to 88 atoms): 2,688 to 11,643 s each on 32 vCPUs (AMD EPYC).", "single points in VASP, in rev-vdW-DF2, with spin, 2 runs (72 to 88 atoms): 1,076 to 1,882 s each on 32 vCPUs (AMD EPYC).", "search over packings with the learned potential PET-MAD-S and D3, 7 runs (36 to 40 atoms): 160 to 300 s each on 16 vCPUs (AMD EPYC, Intel Xeon).", "single points in VASP, in rev-vdW-DF2, with spin (40 atoms): 1,079 s on 16 vCPUs (AMD EPYC)."]}